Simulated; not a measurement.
{"formula": "Ca3(SeO3)2Cl2", "space_group": "C2", "property": "band gap", "method": {"name": "HSE06, without phonons or spin–orbit coupling, but for the values that name the coupling", "program": "dft", "known_error": "In our tests on crystals other than halides to which it gave 4 to 6 eV, HSE06 missed 14 measured band gaps by 0.4 eV on average, nearly always too narrow, and 28 edges of absorption by as much, either way."}, "notes": ["HSE06's band edges were sought on its k-mesh, at points where the ground state's bands lie at or near their edges, and where its own levels pointed to a narrower gap. So a place that symmetry doesn't fix is usually taken from those bands, and is only rough.", "Coordinates of k are in the reciprocal axes of the conventional cell."], "values": {"band_gap_eV": 5.53, "gap_type": "indirect, but nearly direct", "valence_top_at": "zone-boundary point k = (0.5, 0.5, −0.5)", "conduction_bottom_at": "near k = (0.99, 0.31, −0.5)", "least_direct_gap_eV": 5.55, "least_direct_gap_at": "near k = (0.99, 0.34, −0.5)", "band_gap_with_spin_orbit_eV": 5.53}, "structure": {"cell": {"a": 12.502, "b": 5.4, "c": 6.512, "beta": 97.77}, "sites": [["Ca", "2a", 0, 0, 0], ["Ca", "4c", 0.2179, 0.5534, 0.2053], ["Se", "4c", 0.0892, 0.5556, 0.7354], ["Cl", "4c", 0.1631, 0.085, 0.3816], ["O", "4c", 0.0371, 0.623, 0.2237], ["O", "4c", 0.1254, 0.3029, 0.8886], ["O", "4c", 0.154, 0.7818, 0.8942]], "relaxed_in": "r²SCAN", "starting_structure": "a guess, made by putting other elements into another crystal's structure, and relaxing or resizing it with learned potentials"}, "ground_state": {"method": "r²SCAN", "program": "dft", "energy_above_hull_meV_per_atom": 0, "band_gap_eV": 4.5, "magnetic_order": "none"}, "notes_on_the_results": {"notes": ["Spin–orbit coupling doesn't change the gap in r²SCAN on this structure, and so is taken not to change HSE06's."]}, "run_times": {"this_property": ["HSE06 single point with band energies (13 atoms, 30 k-points, bands at 6 k-points): 16 s on 16 vCPUs (Intel Xeon).", "r²SCAN+SOC single point with band energies (13 atoms, 50 k-points, with a search for the band edges over many further k-points): 37 s on 16 vCPUs (AMD EPYC).", "Together these used 14 vCPU-minutes.", "Of these, the runs added for a study of the band edges with spin–orbit coupling (methods run: r²SCAN+SOC) used 9.9 vCPU-minutes.", "A calculation may also rest on runs that weren't added for it."]}}